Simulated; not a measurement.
{"property": "local vibrational modes of a defect", "host": "zinc-blende GaAs", "formula": "GaAs", "defect": "C on a site of As paired with Ga on a site of As", "symbol": "C_As–Ga_As", "charge": "+1", "space_group_of_the_host": "F-43m", "series": ["Local modes of C on a site of As paired with another defect, in zinc-blende GaAs", "Local modes of C_As–Ga_As in zinc-blende GaAs, by charge", "Local modes of C_As–Ga_As(+1) across hosts"], "method": "Every value is calculated by DFT, and not measured, in the plane-wave PAW program VASP 6.6.1, and is in the meta-GGA r²SCAN unless it's under another method's name. The cell has 64 sites, on the lattice of r²SCAN in our DFT code, with a shifted 2×2×2 k-mesh, a cutoff of 500 eV and the PAW files As_GW, C_GW_new and Ga_d_GW. Its charge has a uniform background, and its forces no correction for that. Each run began with a rough one in PBEsol, from neutral atoms, whose mismatch in charge can set off a BRMIX warning there. The form and spin that it starts from were the lowest at this charge in HSE06, in a search of many sites, shapes and spins in our DFT code, on an earlier build, in which this charge is stable for some Fermi levels. That leaves out states whose carrier spreads into the host's bands. Such a search misses a lower form in about 4% of cases. r²SCAN relaxed that start, and moved the light atom (C#1) by ±0.02 Å along three axes. The other force constants began as the perfect supercell's in r²SCAN, with guessed springs for new bonds. Those that a local mode needs were then calculated, by further moves along it, until at least 95% of it lay along calculated moves. That analysis is by our own code. To compare methods, r²SCAN, the screened hybrid HSE06 and the GGAs PBEsol and RPBE were each set to relax the defect in a cell of 64 sites with one k-point, and to move it there along the highest of those modes, up to three (only the highest of a degenerate set), allowing for a small change in their shape. All keep that one lattice. Each method's own would change its values. There is no dispersion term, spin–orbit coupling, temperature or zero-point expansion of the lattice.", "lab_check": "For modes of heavier atoms, r²SCAN passed a check against 45 measured lines in semiconductors, with none in an oxide. It found no mode for one. Its harmonic values of the rest were 2.0% off on average and 9% at worst, and its changes between defects in one host were 8% off, with the right sign in 269 of the 270 that were over 3%. HSE06 was about 2% off, and PBEsol and RPBE 3 to 4% too low. Over both H and heavier atoms, 45 isotope shifts were 4.6% off. Most of the measured lines were read in abstracts, reviews and tables, and no mode in a gap of the host's bands was among them.", "known_error": "No larger cell was tried in this host. In silicon, a cell of this size with this k-mesh mostly gave wavenumbers up to 3% lower than one of 216 sites, and another structure for H beside Pt or Ag. Harder PAW files at 950 eV changed 115 defects' modes by 0.5% on average and 7% at most. Moving every atom changed three defects' by at most 0.2%. A mode near a band's edge can count as local in one cell and not in another, and one can be missed if it's weakly localised, above all in a gap, or if it lies mostly on a displaced neighbour. Under 1,000 cm⁻¹ HSE06's values, which come from its forces, are now and then rough. ", "definitions": "A local mode here lies outside the perfect crystal's phonon bands (over 1% above their top, or in a gap and 2.5% clear of them), and has at least 30% of its kinetic energy on the light atoms and their neighbours. The defect's other atoms may have modes of their own, which are given apart, and only where they were calculated and lie over 2% above the bands. The point group is that of the atoms within about 3 Å of the defect, to 0.05 Å. Modes that it makes degenerate are given as one, at their mean, since the cell's shape and its k-points can split them, and can lower the point group too. Wavenumbers are harmonic unless they're called anharmonic, and are for each element's commonest isotope. Whether a mode shows in infrared absorption or Raman scattering isn't calculated. A light atom's force constants and own wavenumbers are with every other atom held, along its three principal axes, and aren't lines of a spectrum. Its quartiles are those of the wavenumbers among which its kinetic energy along that axis is shared once all atoms move. Inside the host's bands these are rough, since they rest mostly on the perfect crystal's force constants, and are no sharp lines. A small v is a vacancy.", "notes": ["In the search this charge was stable over less than 0.15 eV of Fermi levels in HSE06 and not stable in r²SCAN, so it may not occur in equilibrium.", "In the search r²SCAN preferred a somewhat different structure, so in r²SCAN this one may be metastable.", "In the search another spin lay within about 0.1 eV, so its spin is undecided."], "structure_in_r²SCAN": {"shape": "One C lies on a 4-fold site of As, with 4 Ga at 2.02 to 2.06 Å. One Ga lies on a 4-fold site of As, with 4 Ga at 2.53 to 2.62 Å. Those two atoms are 3.99 Å apart.", "point_group": "Cs", "atoms_Å": {"C#1": "0.000 0.000 0.000", "Ga#2": "1.147 -1.148 1.204", "Ga#3": "-1.174 -1.213 -1.164", "Ga#4": "1.213 1.175 -1.163", "Ga#5": "-1.168 1.168 1.231", "Ga#6": "2.825 -2.823 0.092"}, "largest_force_left_eV/Å": 0.009}, "electrons_in_r²SCAN": {"net_spin_μB": 0, "least_gap_within_one_spin_at_the_k_point_eV": 0.37, "energies_of_other_net_spins_above_it_unrelaxed_with_64_sites_and_one_k_point_eV": {"2 μB": 0.65}}, "top_of_the_host's_phonon_bands_in_r²SCAN": "285 cm⁻¹, from the force constants of a perfect cell of 216 sites. Those lack the long-range field of the longest longitudinal optical waves, which may lie higher, or in a gap. Without that field a gap among the optical bands can also close, and a mode in it then isn't listed.", "local_modes": [{"r²SCAN_wavenumber_cm⁻¹": 575, "degeneracy": 1, "lies": "102% above the host's phonon bands", "shares_of_its_kinetic_energy": {"C#1": 0.93, "Ga#2": 0.04}, "moves_for_a_longest_of_1": {"C#1": "-0.31 0.32 -0.89", "Ga#2": "0.04 -0.05 0.06"}, "changes_of_bonds_with_those_moves": {"C#1–Ga#2": 0.98, "C#1–Ga#3": -0.54, "C#1–Ga#4": -0.55, "C#1–Ga#5": 0.19}, "direction_of_C#1's_move": "27° from a ⟨100⟩ direction", "isotopes_in_r²SCAN": [{"change": "¹³C in place of ¹²C at C#1", "wavenumber_cm⁻¹": 554, "shift_cm⁻¹": -21.1}], "by_method_with_64_sites_and_one_k_point_cm⁻¹": {"r²SCAN": 591, "HSE06": 611, "PBEsol": 575, "RPBE": 583}, "methods'_range_as_%_of_their_mean": 6.1}, {"r²SCAN_wavenumber_cm⁻¹": 568, "degeneracy": 1, "lies": "99% above the host's phonon bands", "shares_of_its_kinetic_energy": {"C#1": 0.94, "Ga#3": 0.03, "Ga#4": 0.03}, "moves_for_a_longest_of_1": {"C#1": "0.71 0.71 0.01", "Ga#3": "-0.05 -0.05 -0.03", "Ga#4": "-0.05 -0.05 0.03"}, "changes_of_bonds_with_those_moves": {"C#1–Ga#3": 0.9, "C#1–Ga#4": -0.89}, "direction_of_C#1's_move": "1° from a ⟨110⟩ direction", "isotopes_in_r²SCAN": [{"change": "¹³C in place of ¹²C at C#1", "wavenumber_cm⁻¹": 547, "shift_cm⁻¹": -20.9}], "by_method_with_64_sites_and_one_k_point_cm⁻¹": {"r²SCAN": 574, "HSE06": 590, "PBEsol": 566, "RPBE": 574}, "methods'_range_as_%_of_their_mean": 4.1}, {"r²SCAN_wavenumber_cm⁻¹": 542, "degeneracy": 1, "lies": "90% above the host's phonon bands", "motion": "It mainly stretches Ga#5–C#1.", "shares_of_its_kinetic_energy": {"C#1": 0.94, "Ga#5": 0.04}, "moves_for_a_longest_of_1": {"C#1": "0.64 -0.63 -0.45", "Ga#2": "-0.03 0.03 -0.03", "Ga#5": "-0.05 0.05 0.05"}, "changes_of_bonds_with_those_moves": {"C#1–Ga#2": -0.5, "C#1–Ga#3": -0.29, "C#1–Ga#4": -0.3, "C#1–Ga#5": 1.07}, "direction_of_C#1's_move": "9° from a ⟨111⟩ direction", "isotopes_in_r²SCAN": [{"change": "¹³C in place of ¹²C at C#1", "wavenumber_cm⁻¹": 522, "shift_cm⁻¹": -19.9}], "by_method_with_64_sites_and_one_k_point_cm⁻¹": {"r²SCAN": 561, "HSE06": 582, "PBEsol": 555, "RPBE": 563}, "methods'_range_as_%_of_their_mean": 4.8}], "light_atoms_in_r²SCAN": [{"atom": "C#1", "neighbours_Å": {"Ga#2": 2.02, "Ga#3": 2.051, "Ga#4": 2.051, "Ga#5": 2.06}, "principal_axes": [{"axis": "-0.30 0.32 -0.90", "force_constant_eV/Å²": 13.7, "own_wavenumber_cm⁻¹": 557, "quartiles_cm⁻¹": [570, 570, 570]}, {"axis": "0.71 0.71 0.02", "force_constant_eV/Å²": 13.4, "own_wavenumber_cm⁻¹": 551, "quartiles_cm⁻¹": [570, 570, 570]}, {"axis": "0.64 -0.63 -0.43", "force_constant_eV/Å²": 12.2, "own_wavenumber_cm⁻¹": 526, "quartiles_cm⁻¹": [540, 540, 540]}]}], "bonds_by_method_with_64_sites_and_one_k_point_Å": {"mean from C#1 to Ga#2, Ga#3, Ga#4 and Ga#5": {"r²SCAN": 2.038, "HSE06": 2.026, "PBEsol": 2.028, "RPBE": 2.031}}, "host_crystal": {"primitive_cell_Å": ["2.8340 -2.8341 0.0000", "-2.8340 0.0000 -2.8340", "2.8340 2.8341 0.0000"], "supercell_matrices": {"64 sites": [[2, 4, 2], [2, 0, 2], [2, 0, -2]]}}, "run_times": ["r²SCAN relaxation, force constants and local modes, in VASP, in the small cell, on a 2×2×2 k-mesh (64 atoms): 4,628 s on 32 vCPUs (AMD EPYC).", "r²SCAN relaxation and displacements, in VASP, in the small cell (64 atoms): 2,136 s on 16 vCPUs (AMD EPYC).", "HSE06 relaxation and displacements, in VASP, in the small cell (64 atoms): 2,357 s on 32 vCPUs (Intel Xeon).", "PBEsol relaxation and displacements, in VASP, in the small cell (64 atoms): 679 s on 16 vCPUs (AMD EPYC).", "RPBE relaxation and displacements, in VASP, in the small cell (64 atoms): 457 s on 16 vCPUs (Intel Xeon).", "r²SCAN single point at another spin, in VASP, in the small cell (64 atoms): 81 s on 32 vCPUs (Intel Xeon)."]}